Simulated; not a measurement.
{"formula": "Ba3In2Si3", "space_group": "Cmcm", "property": "orbital make-up of the electronic states", "method": {"name": "r²SCAN, with Löwdin's projections of the states", "program": "our DFT code", "known_error": "In our tests on 61 crystals, our DFT code and VASP agreed within 0.05 eV on a centre and 1 point on a share nine times in ten, but another choice of orbitals often changes a share by 10 to 60% of itself, and typically moves a centre by 0.1 eV, or by 0.3 for an early metal's d and 0.7 for a metal's p."}, "notes": ["Our DFT code projects the states on free atoms' orbitals, made orthogonal by Löwdin's method, and our own script averages over energy, so counts and shares are approximate.", "A shell's centre is the mean energy of the middle 80% of its filled states, over all its element's atoms, and its marks are the means around their 10% and 90% points. Its count includes its share of the bonds, so a formally empty shell has one too.", "Energies are from the Fermi level, and states are counted down to −17 eV. A shell may have gaps between its marks, so its centre is a mean and needn't be a level. Weight in a distant band can pull a mark far out, and the centre too.", "Densities of states are of both spins, and are converged to about 5%, except beside narrow peaks and in dips. Those at the Fermi level are averaged over about 0.1 eV, so beside a steep edge they take in its tail.", "The rest of the states lies in shells that aren't named, such as most elements' outer s, or in no orbital, as between the atoms. Most metals' empty p shells aren't projected on, so their neighbours' counts and shares take in part of that weight.", "The empty d shell of Ba is projected on for the shares, and not for the counts.", "The d shell of Ba is wide enough to take in part of the neighbours' states, so its weight at the Fermi level can be too high.", "These states are calculated without spin–orbit coupling, which would split Ba 5p and In 5p."], "structure": {"cell": {"a": 4.684, "b": 13.062, "c": 15.827}, "sites": [["Ba", "4c", 0, 0.1545, 0.25], ["Ba", "8f", 0, 0.4347, 0.1057], ["In", "8f", 0, 0.2613, 0.5934], ["Si", "4c", 0, 0.8475, 0.25], ["Si", "8f", 0, 0.1391, 0.0477]], "relaxed_in": "r²SCAN", "starting_structure": "a guess, made by putting other elements into a known structure and scaling its cell"}, "values": {"filled_shells": {"Ba 5p": {"electrons_per_atom": 5.9, "centre_eV": -14.08, "lower_mark_eV": -14.4, "upper_mark_eV": -13.6}, "In 5s": {"electrons_per_atom": 1.2, "centre_eV": -6.13, "lower_mark_eV": -9.2, "upper_mark_eV": -3.4}, "In 5p": {"electrons_per_atom": 2.2, "centre_eV": -3.6, "lower_mark_eV": -9.4, "upper_mark_eV": -1.2}, "Si 3p": {"electrons_per_atom": 3.5, "centre_eV": -2.01, "lower_mark_eV": -5.6, "upper_mark_eV": -0.6}}, "states_at_the_fermi_level_per_eV_per_atom": 0.21, "mean_states_per_eV_per_atom_in_ranges_from_the_fermi_level": {"−1.5 to 0 eV": 0.52, "−0.3 to 0 eV": 0.22, "0 to 0.3 eV": 0.24, "0 to 1.5 eV": 0.56}, "shares_at_the_fermi_level_percent": {"Ba 5d": 43, "Si 3p": 36, "In 5p": 9, "In 5s": 2, "the rest": 10}, "states_at_the_fermi_level_per_eV_per_atom_of_its_element": {"Ba 5d": 0.24, "In 5s": 0.016, "In 5p": 0.075, "Si 3p": 0.2}}, "ground_state": {"method": "r²SCAN", "program": "our DFT code", "energy_above_hull_meV_per_atom": 128, "magnetic_order": "none"}, "notes_on_the_results": {"notes": ["Within 1.5 eV of the Fermi level the density of states, per eV and atom and averaged over about 0.1 eV, is highest (1.02) at −1.45 eV. It stays above half of that from −2.08 to −0.88 eV, which reaches beyond those 1.5 eV. Within 1.5 eV of the Fermi level it is lowest (0.20) at −0.10 eV."]}, "run_times": {"this_property": ["Our DFT code, r²SCAN single point with density of states, 2 runs (16 atoms, 192 k-points, 1,125-point k-mesh for the density of states): 68 to 87 s each on 16 vCPUs (AMD EPYC).", "Of these, the runs added for the analysis of the shells (methods run: r²SCAN) used 23 vCPU-minutes.", "Of these, the runs added for the analysis of the Fermi level (methods run: r²SCAN) used 18 vCPU-minutes.", "A calculation may also rest on runs that weren't added for it."]}}